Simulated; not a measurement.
{"series": "Adsorption of the radicals CH3, NH2, OH and F on Cu(100), with half a layer of Cl in fourfold hollows (c(2×2))", "what_changes": "the element", "about": "These values are gathered from the members' own records, and the series may have further members that aren't given here. A pair of members is compared in the methods that have both. The methods disagree on it if two put it in opposite orders, each by more than any stated margin, and it's otherwise too close to tell if one is within that margin. Signs are counted likewise. A percentage is null where the mean size is within the margin. Agreement between methods doesn't show that they're right.", "quantities": [{"quantity": "adsorption energy, in eV", "methods_and_checks": ["Plane-wave PAW DFT, with one adsorbate in a periodic slab's cell. A learned potential proposed the poses, r²SCAN+rVV10 relaxed the best, and the other functionals took its lowest structure, which they relaxed again on metals and left as it was elsewhere, so another form may be lower in them. Each value is for the lowest structure found in which the adsorbate stays whole, counted from the clean slab and the free adsorbate, and is negative for binding. A member that reacted in every start, or in effect in its lowest structure, is missing. Reactions weren't searched for and no barrier was calculated, so a member with no remark on a lower product may be only metastable too. Members can also differ in their cell, as each one's coverage shows, and unlike surfaces in their slab's thickness and in how fully they're ended."], "members": [{"member": "NH2", "note": "1.0 per nm²; N bonded to the surface's Cu at 1.93 Å, hydrogen-bonded, with 2 Cu–Cl bonds of the slab opened; its class is unchecked against measurements", "r²SCAN+rVV10": -1.12, "rev-vdW-DF2": -1.4, "RPBE": -0.81}, {"member": "OH", "note": "1.0 per nm²; O bonded to the surface's Cu at 2.04 Å, reaching below the outermost atoms; its class is unchecked against measurements", "r²SCAN+rVV10": -2.37, "rev-vdW-DF2": -2.44, "vdW-DF2": -2.33, "RPBE": -1.82}, {"member": "F", "note": "1.0 per nm²; F bonded to the surface's Cu at 2.10 Å, reaching below the outermost atoms; its class is unchecked against measurements", "r²SCAN+rVV10": -3.18, "rev-vdW-DF2": -3.27, "vdW-DF2": -3.23, "RPBE": -2.73}], "agreement": {"margin": 0.05, "all methods": {"on_each_member's_sign": {"agree": 3, "disagree": 0}, "on_each_pair's_order": {"agree": 3, "disagree": 0}}, "rev-vdW-DF2 against r²SCAN+rVV10": {"on_each_member's_sign": {"agree": 3, "disagree": 0}, "on_each_pair's_order": {"agree": 3, "disagree": 0}, "mean_difference": -0.147, "mean_absolute_difference_as_percent_of_the_mean_size": 6.6, "mean_absolute_difference_in_changes_between_members_as_percent_of_their_mean_size": 10.2}, "RPBE against r²SCAN+rVV10": {"on_each_member's_sign": {"agree": 3, "disagree": 0}, "on_each_pair's_order": {"agree": 3, "disagree": 0}, "mean_difference": 0.437, "mean_absolute_difference_as_percent_of_the_mean_size": 19.6, "mean_absolute_difference_in_changes_between_members_as_percent_of_their_mean_size": 11.7}, "vdW-DF2 against r²SCAN+rVV10": {"on_each_member's_sign": {"agree": 2, "disagree": 0}, "on_each_pair's_order": {"agree": 1, "disagree": 0}, "mean_difference": -0.005, "mean_absolute_difference_as_percent_of_the_mean_size": 1.6, "mean_absolute_difference_in_changes_between_members_as_percent_of_their_mean_size": 11.1}}}]}